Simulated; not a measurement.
{"formula": "YNb4S8", "space_group": "P6_3/mmc", "property": "Bader charges", "method": {"name": "r²SCAN, with Bader's analysis of the density", "program": "our DFT code", "known_error": "In our tests on over 100 crystals, our DFT code's and VASP's mean charges of an element differed by 0.01 e in the median, and by about 0.3 e at most, in perchlorates, where our DFT code's match a calculation with all the electrons."}, "notes": ["Sites are numbered by element in the order of the structure's list, and are given only where an element's atoms differ by 0.05 e or more.", "A Bader charge is not an oxidation state: in a salt it's usually smaller, and in an alloy it also counts how the atoms share the space.", "Our own script averages the atoms' charges, and gives any maximum of the density on a bond between two like atoms of a non-metal or metalloid to those atoms.", "Electrons between the atoms, as in an electride, count as an atom's unless the density has a maximum there."], "caution": "The crystal's structure or ground state is in some doubt; see the notes after the results.", "values": {"mean_charges_e": {"Y": 2.03, "Nb": 1.58, "S": -1.04}, "charges_of_unlike_sites_e": {"S1": -0.93, "S2": -1.08}, "mean_basin_volumes_Å3": {"Y": 15.1, "Nb": 13.2, "S": 25.1}}, "structure": {"cell": {"a": 6.727, "c": 13.725}, "sites": [["Y", "2a", 0, 0, 0], ["Nb", "2b", 0, 0, 0.25], ["Nb", "6h", 0.494, 0.988, 0.25], ["S", "4f", "1/3", "2/3", 0.1344], ["S", "12k", 0.1685, 0.337, 0.6369]], "relaxed_in": "r²SCAN", "starting_structure": "a guess, made by putting other elements into another crystal's structure, and relaxing or resizing it with learned potentials"}, "ground_state": {"method": "r²SCAN", "program": "our DFT code", "energy_above_hull_meV_per_atom": 0, "magnetic_order": "ferromagnetic", "kind_of_order_is_decided_in_this_method": false}, "notes_on_the_results": {"notes": ["The remaining notes are on the crystal's structure and ground state.", "The magnetic order is undecided, since the lowest states are too close to rank with confidence. DFT often gives a metal weak moments that the real one lacks, so this one's may not be real.", "The ground state's Fermi level lies about 0.8 eV below a gap of about 0.5 eV, with 2 holes between them for every 26 atoms."]}, "run_times": {"this_property": ["Our DFT code, r²SCAN single point with Bader charges (26 atoms, 256 k-points, spin-polarised): 71 s on 16 vCPUs (AMD EPYC)."]}}